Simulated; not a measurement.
{"material": "F-43m BeTe(110) on R-3m AgInO₂(01-12)", "family": "junctions of semiconductors and insulators", "design": {"substrate": "AgInO2", "film": "BeTe", "fit": 1}, "method": "One abrupt interface between two stoichiometric slabs in vacuum, at 0 K, with the film strained to the substrate. Indices are on the axes of each space group's standard setting. Each crystal was relaxed beforehand in r²SCAN+rVV10 in VASP. The learned potential PET-MAD ranked its faces and endings, and with D3 chose the arrangement, and but for magnetic metals and some other magnets set the film's thinning and inner displacements and each slab's far face, which DFT holds as they are. r²SCAN+rVV10 in our DFT code (PAW, 480 eV, dipole correction) relaxed up to 6 Å on each side of the interface, and the same atoms of each slab alone, for up to three pairs of endings. The values are those of the pair with the highest work of separation less the cost of its two cuts, which is the potential's less what the bare slabs gain in DFT. Band edges are those of the unstrained bulk crystals in HSE06, plus any spin–orbit shift from r²SCAN in VASP, lined up by the atoms' potentials in each slab's middle, and followed to the interface along any field there.", "check_against_measurements": {"summary": "The valence offsets were compared with published measurements on 103 pairs, whatever face was measured, and the conduction offsets on 40, many of them derived from measured gaps. They were 0.91 and 0.93 eV off (root mean square). Half of the valence offsets were within 0.38 eV, but 19 missed by over 1 eV, and the worst by 3.9 eV. Sorted afterwards, those with a face that is said to be made neutral by a partly filled plane, or with a warning of a field, did no better than predicting no change, and those with a gap of over 6 eV were about 1.2 eV off. The work and the dipole are unchecked. About a fifth of the library was added after this comparison: most of its magnets, ordered alloys and semimetals, every crystal of over 24 atoms, and those with Pr, Nd or a noble gas.", "properties": {"valence offset": {"bar": "missed, with a mean error in a change of 0.92 eV, against a bar of 0.35 and 1.76 for predicting no change", "least_change_taken_as_resolved": "0.95 eV"}, "conduction offset": {"bar": "missed, with a mean error in a change of 0.70 eV, against a bar of 0.35 and 1.42 for predicting no change", "least_change_taken_as_resolved": "0.95 eV"}}}, "known_limit": "Our DFT code often warns that a k-mesh, which is shifted off Γ, lacks the crystal's symmetry. For 107 bulk crystals with that warning, the HSE06 gaps were within 0.1 eV of VASP's. Its effect on the slabs is untested.", "warnings": ["Nothing tests how far the two crystals would react in time, or whether this interface could be grown. Other faces, endings or oxygen contents can give very different values."], "caution": "Some of these results are doubtful; see the notes after them.", "substrate": {"formula": "AgInO2", "space_group": "R-3m", "lattice_lengths_A": [3.275, 3.275, 18.912], "face": "(01-12)", "cells_in_the_ending": 1, "outer_planes_before_relaxing": "O, AgIn at 0.6 Å, O at 1.2 Å, O at 2.7 Å", "on_the_relaxed_bare_face": "each element's outermost atom lies at a depth of 0.0 Å for O, 0.6 Å for In and 0.7 Å for Ag", "hse06_gap_eV": 1.62, "r2scan_rvv10_gap_without_spin_orbit_coupling_eV": 0.7, "spin_orbit_coupling_included": true, "bare_ionisation_energy_eV": 6.28, "bare_electron_affinity_eV": 4.67}, "film": {"formula": "BeTe", "space_group": "F-43m", "lattice_lengths_A": [5.645, 5.645, 5.645], "face": "(110)", "cells_in_the_ending": 1, "outer_planes_before_relaxing": "BeTe, BeTe at 2.0 Å", "on_the_relaxed_bare_face": "each element's outermost atom lies at a depth of 0.0 Å for Te and 0.7 Å for Be", "note": "The lattice lengths are the unstrained crystal's, and the bare levels the strained film's.", "hse06_gap_eV": 2.38, "r2scan_rvv10_gap_without_spin_orbit_coupling_eV": 2.3, "spin_orbit_coupling_included": true, "bare_ionisation_energy_eV": 5.32, "bare_electron_affinity_eV": 2.94}, "fit": "3 cells of BeTe(110) on 3 of AgInO₂(01-12), with [1-1-2] along [01-1-1], in 64.7 Å² and 168 atoms; the film is strained by +0.5% and −4.8% in the plane and +1.6% along its normal", "values": {"valence_offset_eV": 1.55, "conduction_offset_eV": 2.31, "work_of_separation_J_per_m2": 0.89, "shortest_distance_across_A": 1.53, "interface_dipole_eV": 0.58, "alignment": "staggered (type II), with the lower conduction edge in AgInO₂ and the higher valence edge in BeTe"}, "standard_errors": {"valence_offset_eV": 0.2, "conduction_offset_eV": 0.2, "interface_dipole_eV": 0.2}, "definitions": {"valence_offset_eV": "The film's valence edge less the substrate's.", "conduction_offset_eV": "The film's conduction edge less the substrate's.", "work_of_separation_J_per_m2": "The energy to part the interface into two relaxed slabs, with the film still strained.", "shortest_distance_across_A": "The shortest distance between an atom of the substrate and one of the film.", "interface_dipole_eV": "How far joining raises the film's levels against the substrate's, from where a common vacuum level puts them.", "standard_errors": "Rough allowances for tied endings, a field in a slab, charge in r²SCAN's bands or a semimetal's gap on the k-mesh. They aren't statistical, and leave out the method's own error."}, "search": ["the learned potential PET-MAD, with D3's dispersion, relaxed 32 placings, and has a work of separation of 0.92 J/m² for this one", "AgInO₂ ends, before relaxing and in one cell of its face, in O, AgIn at 0.6 Å, O at 1.2 Å, O at 2.7 Å", "BeTe ends, before relaxing and in one cell of its face, in BeTe, BeTe at 2.0 Å"], "other_endings": [], "bonding": "shortest distance across 1.53 Å (Be–O, the film's atom first); contacts within 1.17 times their covalent radii and 0.7 Å of both atoms' shortest: Be–O 3.1 per nm² at 1.53–1.57 Å, Te–Ag 3.1 per nm² at 2.77–3.08 Å, Te–In 3.1 per nm² at 3.01–3.06 Å", "structure": {"cell_A": [[0.0, 6.582, 0.0], [-9.826, 0.0, 0.0], [0.0, 0.0, 57.6]], "symbols": "O Ag In O O Ag In O O Ag In O O Ag In O O Ag In O O Ag In O O Ag In O O Ag In O O Ag In O O Ag In O O Ag In O O Ag In O O Ag In O O Ag In O O Ag In O O Ag In O O Ag In O O Ag In O O Ag In O O Ag In O O Ag In O O Ag In O O Ag In O O Ag In O O Ag In O O Ag In O O Ag In O Be Te Be Te Be Te Be Te Be Te Be Te Be Te Be Te Be Te Be Te Be Te Be Te Be Te Be Te Be Te Be Te Be Te Be Te Be Te Be Te Be Te Be Te Be Te Be Te Be Te Be Te Be Te Be Te Be Te Be Te", "substrate_atoms": 108, "positions_from_the_learned_potential_A": [[-6.55, 2.05, 7.13], [-6.55, 0.08, 7.83], [-4.91, 3.17, 7.77], [-6.55, 4.59, 8.24], [-4.91, 2.88, 9.9], [-4.91, 0.89, 10.49], [-6.55, 4.2, 10.41], [-4.91, 5.47, 11.02], [-6.55, 3.68, 12.54], [-6.55, 1.69, 13.13], [-4.91, 4.98, 13.13], [-6.55, 6.29, 13.73], [-4.91, 4.49, 15.25], [-4.91, 2.51, 15.85], [-6.55, 5.8, 15.85], [-4.91, 0.52, 16.45], [-6.55, 5.31, 17.97], [-6.55, 3.32, 18.57], [-4.91, 0.03, 18.57], [-6.55, 1.33, 19.16], [-4.91, 6.12, 20.69], [-4.91, 4.14, 21.28], [-6.55, 0.85, 21.28], [-4.91, 2.15, 21.88], [-6.55, 0.36, 23.4], [-6.55, 4.95, 24.0], [-4.91, 1.66, 24.0], [-6.55, 2.96, 24.6], [-4.92, 1.18, 26.12], [-4.88, 5.76, 26.69], [-6.55, 2.49, 26.71], [-4.86, 3.77, 27.28], [-6.55, 1.98, 28.84], [-6.56, 6.53, 29.13], [-4.92, 3.32, 29.4], [-6.61, 4.57, 29.58], [-3.28, 2.05, 7.13], [-3.27, 0.08, 7.83], [-1.64, 3.17, 7.77], [-3.28, 4.59, 8.24], [-1.64, 2.88, 9.9], [-1.64, 0.89, 10.49], [-3.28, 4.2, 10.41], [-1.64, 5.47, 11.02], [-3.28, 3.68, 12.54], [-3.28, 1.69, 13.13], [-1.64, 4.98, 13.13], [-3.28, 6.29, 13.73], [-1.64, 4.49, 15.25], [-1.64, 2.51, 15.85], [-3.28, 5.8, 15.85], [-1.64, 0.52, 16.45], [-3.28, 5.31, 17.97], [-3.28, 3.32, 18.57], [-1.64, 0.03, 18.57], [-3.28, 1.33, 19.16], [-1.64, 6.12, 20.69], [-1.64, 4.14, 21.28], [-3.28, 0.85, 21.28], [-1.64, 2.15, 21.88], [-3.28, 0.36, 23.4], [-3.28, 4.95, 24.0], [-1.64, 1.66, 24.0], [-3.28, 2.96, 24.6], [-1.66, 1.14, 26.12], [-1.63, 5.75, 26.85], [-3.27, 2.45, 26.72], [-1.63, 3.75, 27.48], [-3.36, 1.91, 28.84], [-3.26, 6.45, 29.66], [-1.59, 2.96, 29.51], [-3.12, 4.35, 30.37], [-0.0, 2.05, 7.13], [-9.83, 0.08, 7.83], [-8.19, 3.17, 7.77], [-0.0, 4.59, 8.24], [-8.19, 2.88, 9.9], [-8.19, 0.89, 10.49], [-9.83, 4.2, 10.41], [-8.19, 5.47, 11.02], [-9.83, 3.68, 12.54], [-9.83, 1.69, 13.13], [-8.19, 4.98, 13.13], [0.0, 6.29, 13.73], [-8.19, 4.49, 15.25], [-8.19, 2.51, 15.85], [-9.83, 5.8, 15.85], [-8.19, 0.52, 16.45], [-9.83, 5.31, 17.97], [-9.83, 3.32, 18.57], [-8.19, 0.03, 18.57], [-9.83, 1.33, 19.16], [-8.19, 6.12, 20.69], [-8.19, 4.14, 21.28], [-9.83, 0.85, 21.28], [-8.19, 2.15, 21.88], [-9.83, 0.36, 23.4], [0.0, 4.95, 24.0], [-8.19, 1.66, 24.0], [-9.83, 2.96, 24.6], [-8.16, 1.15, 26.1], [-8.19, 5.73, 26.64], [-0.01, 2.44, 26.68], [-8.25, 3.75, 27.29], [-9.79, 1.83, 28.69], [-9.51, 6.23, 29.18], [-8.2, 3.22, 29.42], [-9.74, 3.22, 30.89], [-3.5, 0.36, 49.8], [-2.49, 4.94, 50.47], [-3.26, 4.02, 48.33], [-2.43, 1.77, 48.23], [-3.27, 0.71, 46.21], [-2.43, 5.06, 46.25], [-3.26, 4.01, 44.22], [-2.42, 1.77, 44.22], [-3.26, 0.72, 42.19], [-2.42, 5.06, 42.19], [-3.26, 4.01, 40.16], [-2.42, 1.77, 40.16], [-3.26, 0.72, 38.14], [-2.42, 5.06, 38.14], [-3.22, 4.01, 36.07], [-2.43, 1.76, 36.12], [-3.26, 0.64, 34.13], [-2.41, 5.01, 33.98], [-3.31, 3.94, 31.86], [-2.49, 1.62, 32.1], [-6.78, 2.56, 49.8], [-5.76, 0.55, 50.47], [-6.53, 6.21, 48.33], [-5.71, 3.96, 48.23], [-6.54, 2.9, 46.21], [-5.71, 0.67, 46.25], [-6.53, 6.2, 44.22], [-5.69, 3.97, 44.22], [-6.53, 2.91, 42.19], [-5.69, 0.68, 42.19], [-6.53, 6.2, 40.16], [-5.69, 3.97, 40.16], [-6.53, 2.91, 38.14], [-5.69, 0.68, 38.14], [-6.56, 6.17, 36.15], [-5.67, 3.96, 36.18], [-6.57, 2.82, 34.26], [-5.71, 0.61, 34.14], [-6.76, 5.89, 32.43], [-5.76, 3.79, 32.27], [-0.23, 4.75, 49.8], [-9.04, 2.75, 50.47], [-9.81, 1.83, 48.33], [-8.98, 6.16, 48.23], [-9.82, 5.1, 46.21], [-8.98, 2.86, 46.25], [-9.81, 1.81, 44.22], [-8.97, 6.16, 44.22], [-9.81, 5.1, 42.19], [-8.97, 2.87, 42.19], [-9.81, 1.81, 40.16], [-8.97, 6.16, 40.16], [-9.81, 5.1, 38.14], [-8.97, 2.87, 38.14], [-0.0, 1.85, 36.11], [-9.0, 6.19, 36.09], [-9.81, 5.2, 33.99], [-8.98, 2.95, 34.15], [-0.05, 2.19, 32.0], [-8.99, 6.38, 31.9]], "relaxed_positions_A": [[-6.55, 2.05, 7.13], [-6.55, 0.08, 7.83], [-4.91, 3.17, 7.77], [-6.55, 4.59, 8.24], [-4.91, 2.88, 9.9], [-4.91, 0.89, 10.49], [-6.55, 4.2, 10.41], [-4.91, 5.47, 11.02], [-6.55, 3.68, 12.54], [-6.55, 1.69, 13.13], [-4.91, 4.98, 13.13], [-6.55, 6.29, 13.73], [-4.91, 4.49, 15.25], [-4.91, 2.51, 15.85], [-6.55, 5.8, 15.85], [-4.91, 0.52, 16.45], [-6.55, 5.31, 17.97], [-6.55, 3.32, 18.57], [-4.91, 0.03, 18.57], [-6.55, 1.33, 19.16], [-4.91, 6.12, 20.69], [-4.91, 4.14, 21.28], [-6.55, 0.85, 21.28], [-4.91, 2.15, 21.88], [-6.55, 0.36, 23.4], [-6.55, 4.95, 24.0], [-4.91, 1.66, 24.0], [-6.55, 2.96, 24.6], [-4.92, 1.18, 26.11], [-4.89, 5.77, 26.68], [-6.55, 2.5, 26.71], [-4.86, 3.77, 27.27], [-6.54, 1.99, 28.84], [-6.55, 6.54, 29.12], [-4.91, 3.34, 29.4], [-6.6, 4.58, 29.57], [-3.28, 2.05, 7.13], [-3.27, 0.08, 7.83], [-1.64, 3.17, 7.77], [-3.28, 4.59, 8.24], [-1.64, 2.88, 9.9], [-1.64, 0.89, 10.49], [-3.28, 4.2, 10.41], [-1.64, 5.47, 11.02], [-3.28, 3.68, 12.54], [-3.28, 1.69, 13.13], [-1.64, 4.98, 13.13], [-3.28, 6.29, 13.73], [-1.64, 4.49, 15.25], [-1.64, 2.51, 15.85], [-3.28, 5.8, 15.85], [-1.64, 0.52, 16.45], [-3.28, 5.31, 17.97], [-3.28, 3.32, 18.57], [-1.64, 0.03, 18.57], [-3.28, 1.33, 19.16], [-1.64, 6.12, 20.69], [-1.64, 4.14, 21.28], [-3.28, 0.85, 21.28], [-1.64, 2.15, 21.88], [-3.28, 0.36, 23.4], [-3.28, 4.95, 24.0], [-1.64, 1.66, 24.0], [-3.28, 2.96, 24.6], [-1.66, 1.14, 26.11], [-1.63, 5.76, 26.85], [-3.26, 2.45, 26.73], [-1.62, 3.77, 27.46], [-3.34, 1.93, 28.83], [-3.21, 6.46, 29.66], [-1.59, 2.99, 29.51], [-3.11, 4.35, 30.35], [-0.0, 2.05, 7.13], [-9.83, 0.08, 7.83], [-8.19, 3.17, 7.77], [0.0, 4.59, 8.24], [-8.19, 2.88, 9.9], [-8.19, 0.89, 10.49], [-9.83, 4.2, 10.41], [-8.19, 5.47, 11.02], [-9.83, 3.68, 12.54], [-9.83, 1.69, 13.13], [-8.19, 4.98, 13.13], [0.0, 6.29, 13.73], [-8.19, 4.49, 15.25], [-8.19, 2.51, 15.85], [-9.83, 5.8, 15.85], [-8.19, 0.52, 16.45], [-9.83, 5.31, 17.97], [-9.83, 3.32, 18.57], [-8.19, 0.03, 18.57], [-9.83, 1.33, 19.16], [-8.19, 6.12, 20.69], [-8.19, 4.14, 21.28], [-9.83, 0.85, 21.28], [-8.19, 2.15, 21.88], [-9.83, 0.36, 23.4], [0.0, 4.95, 24.0], [-8.19, 1.66, 24.0], [-9.83, 2.96, 24.6], [-8.16, 1.16, 26.09], [-8.2, 5.74, 26.67], [-0.01, 2.45, 26.69], [-8.24, 3.76, 27.29], [-9.79, 1.83, 28.68], [-9.57, 6.24, 29.19], [-8.19, 3.23, 29.43], [-9.73, 3.24, 30.88], [-3.52, 0.35, 49.81], [-2.5, 4.93, 50.48], [-3.27, 4.0, 48.35], [-2.45, 1.75, 48.24], [-3.28, 0.69, 46.22], [-2.45, 5.04, 46.26], [-3.27, 3.99, 44.23], [-2.43, 1.76, 44.23], [-3.27, 0.7, 42.2], [-2.43, 5.05, 42.2], [-3.27, 3.99, 40.18], [-2.43, 1.76, 40.18], [-3.27, 0.7, 38.15], [-2.43, 5.05, 38.15], [-3.23, 3.99, 36.08], [-2.44, 1.74, 36.13], [-3.27, 0.63, 34.14], [-2.41, 5.0, 33.99], [-3.3, 3.96, 31.86], [-2.5, 1.62, 32.09], [-6.79, 2.54, 49.81], [-5.78, 0.54, 50.48], [-6.55, 6.2, 48.35], [-5.72, 3.95, 48.24], [-6.56, 2.89, 46.22], [-5.72, 0.65, 46.26], [-6.55, 6.18, 44.23], [-5.71, 3.95, 44.23], [-6.55, 2.89, 42.2], [-5.71, 0.66, 42.2], [-6.55, 6.18, 40.18], [-5.71, 3.95, 40.18], [-6.55, 2.89, 38.15], [-5.71, 0.66, 38.15], [-6.57, 6.15, 36.17], [-5.68, 3.94, 36.17], [-6.58, 2.82, 34.25], [-5.72, 0.6, 34.16], [-6.74, 5.91, 32.42], [-5.74, 3.8, 32.25], [-0.24, 4.74, 49.81], [-9.05, 2.73, 50.48], [-9.82, 1.81, 48.35], [-9.0, 6.14, 48.24], [-9.83, 5.08, 46.22], [-9.0, 2.85, 46.26], [-9.82, 1.8, 44.23], [-8.99, 6.14, 44.23], [-9.82, 5.09, 42.2], [-8.99, 2.85, 42.2], [-9.82, 1.8, 40.18], [-8.99, 6.14, 40.18], [-9.82, 5.09, 38.15], [-8.99, 2.85, 38.15], [-0.01, 1.83, 36.13], [-9.0, 6.18, 36.1], [-9.81, 5.18, 34.01], [-8.99, 2.93, 34.15], [-0.05, 2.19, 31.99], [-9.0, 6.37, 31.89]], "largest_force_eV_per_A": 0.02}, "notes_on_the_results": {"warnings": ["In r²SCAN's narrower gaps the two crystals' bands overlap, so charge that passes between them may make the offsets too small.", "The joined cell has rearranged, moving an atom of O in AgInO₂ by 1.6 Å, and another search could end elsewhere.", "The crystals have begun to react or mix, and the values include that. These atoms have lost at least half of their shortest bonds to their own crystal, and are bonded to the other: 1 Ag of AgInO₂ (from O to Te)."]}, "run_times": ["structure search with the learned potential PET-MAD and D3 (168 atoms): 256 s on 16 vCPUs (AMD EPYC).", "r²SCAN+rVV10 potentials and edges of a bulk crystal in our DFT code, 2 runs (2 to 4 atoms): 4 to 7 s each on 16 vCPUs (AMD EPYC, Intel Xeon).", "HSE06 band edges of a bulk crystal in our DFT code, 2 runs (2 to 4 atoms): 6 s each on 16 vCPUs (AMD EPYC, Intel Xeon).", "r²SCAN+rVV10 relaxation of a slab in our DFT code, 3 runs (60 to 168 atoms): 48 to 400 s each on 16 vCPUs (AMD EPYC).", "r²SCAN+rVV10 single point of a slab in our DFT code, 3 runs (60 to 168 atoms): 31 to 677 s each on 16 vCPUs (AMD EPYC, Intel Xeon)."]}